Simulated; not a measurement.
{"material": "amorphous As₂₂Se₄₀.₆Te₃₇.₄", "family": "chalcogenide glasses", "design": {"Ge": 0, "As": 22, "Sb": 0, "Si": 0, "Ga": 0, "chalcogens": {"Se": 52, "Te": 48}}, "nominal_atomic_percent": {"As": 22, "Se": 40.56, "Te": 37.44}, "method": "One small cell of this glass, which a learned potential quenched from the melt. r²SCAN-D3 in the DFT code relaxed the atoms without spin, in a cell whose volume the potential had set, and HSE06 was run on the result. A gap lies between a cell's highest filled and lowest empty levels at Γ. The gap without tail states leaves about four orbitals per hundred atoms out of each band. The formation energy is from the elements' crystals, with no correction. The quench is many orders of magnitude faster than any real melt's, and the glass has no hydrogen or pores, so a deposited film may be denser or lighter. This composition may crystallise or unmix when it is really melted. In tests r²SCAN-D3 lowered the potential's resting cells by 20 to 75 meV/atom, so the potential's structures are approximate.", "check_against_measurements": "None of these values has been checked against measurements.", "atoms_in_the_cell": {"As": 18, "Se": 33, "Te": 30}, "shows_crystalline_order": false, "formation_energy_ev_per_atom": 0.048, "r2scan_gap_ev": 0.829, "r2scan_gap_without_tail_states_ev": 1.273, "hse06_gap_ev": 1.267, "hse06_gap_without_tail_states_ev": 1.722, "relaxation": {"converged": true, "steps": 40, "energy_change_ev": -2.886, "largest_force_left_ev_per_angstrom": 0.035}, "structure_from_the_learned_potential": {"cubic_cell_side_angstrom": 13.822, "positions_angstrom": {"As": [[8.644, 2.16, 8.22], [6.984, 11.03, 12.579], [3.874, 8.427, 5.21], [5.374, 13.388, 10.496], [8.138, 7.775, 3.818], [13.431, 4.974, 0.833], [1.415, 8.954, 0.785], [9.794, 0.285, 4.823], [1.643, 13.001, 11.329], [1.196, 1.407, 6.291], [2.424, 9.39, 10.925], [12.927, 3.17, 11.93], [2.339, 9.297, 7.054], [12.587, 9.851, 6.236], [6.166, 5.418, 13.682], [8.232, 11.03, 5.364], [11.954, 2.485, 8.609], [0.309, 12.497, 8.241]], "Se": [[9.671, 8.34, 12.761], [12.885, 7.506, 6.829], [7.292, 12.35, 9.466], [1.017, 4.367, 12.802], [4.61, 4.47, 12.055], [10.185, 1.56, 9.986], [0.865, 10.824, 12.063], [0.991, 10.456, 5.457], [5.588, 7.704, 6.702], [13.32, 13.541, 10.302], [0.118, 3.575, 6.038], [9.27, 6.362, 5.448], [3.797, 4.19, 2.641], [4.702, 6.153, 1.701], [11.422, 4.366, 13.428], [11.314, 13.281, 3.122], [12.641, 4.439, 9.891], [9.957, 12.329, 6.448], [1.694, 7.294, 2.555], [10.527, 1.005, 1.549], [11.243, 11.505, 13.716], [13.314, 7.996, 13.448], [13.021, 0.053, 6.571], [6.881, 0.974, 11.809], [4.913, 10.491, 4.476], [9.616, 9.691, 3.855], [10.327, 3.444, 7.076], [7.427, 4.061, 9.152], [4.707, 11.646, 12.072], [8.309, 4.166, 2.786], [1.283, 0.394, 13.405], [12.611, 10.648, 8.493], [12.49, 3.155, 4.22]], "Te": [[7.786, 7.447, 11.222], [1.903, 1.783, 8.925], [13.178, 7.202, 3.554], [3.282, 4.709, 5.12], [3.326, 8.058, 13.017], [7.617, 13.066, 3.775], [9.131, 6.399, 1.752], [8.905, 4.898, 11.064], [3.571, 1.457, 13.752], [8.852, 7.809, 7.531], [1.558, 0.002, 3.444], [4.763, 6.253, 10.175], [11.447, 0.173, 13.118], [0.73, 7.415, 10.399], [6.175, 10.298, 8.346], [11.835, 8.701, 1.632], [11.284, 7.442, 8.823], [7.452, 13.325, 13.81], [4.394, 10.411, 1.962], [7.032, 3.108, 0.854], [2.38, 5.948, 8.747], [4.499, 2.567, 8.513], [0.209, 2.669, 2.264], [5.925, 5.088, 5.786], [5.124, 0.713, 6.557], [6.823, 9.568, 0.997], [3.667, 11.429, 7.919], [6.749, 2.307, 4.981], [4.026, 0.488, 2.512], [10.532, 10.415, 11.529]]}}, "structure_relaxed_by_dft": {"cubic_cell_side_angstrom": 13.822, "positions_angstrom": {"As": [[8.592, 2.76, 8.872], [6.7, 11.171, 12.502], [3.536, 8.416, 4.966], [5.173, 13.229, 10.234], [8.336, 7.202, 3.504], [13.352, 5.239, 0.593], [1.948, 8.852, 0.691], [9.102, 13.323, 6.079], [1.406, 12.755, 11.424], [1.326, 1.722, 6.699], [2.258, 9.319, 10.651], [13.185, 3.045, 11.898], [2.147, 9.331, 6.829], [12.498, 10.457, 5.953], [6.389, 5.709, 13.259], [7.805, 9.992, 5.462], [11.923, 2.41, 8.751], [0.285, 12.578, 8.307]], "Se": [[9.311, 9.354, 13.388], [12.701, 8.07, 6.172], [7.065, 12.015, 9.401], [1.088, 4.491, 12.764], [4.805, 4.535, 11.85], [10.148, 1.464, 10.15], [0.704, 10.515, 12.03], [1.008, 10.982, 5.505], [5.102, 7.614, 6.524], [13.164, 13.466, 10.391], [0.064, 3.802, 6.385], [9.402, 6.068, 5.366], [4.575, 4.054, 2.121], [5.28, 6.31, 1.448], [11.574, 3.816, 13.513], [10.733, 13.528, 4.304], [12.466, 4.434, 10.033], [9.422, 11.008, 6.889], [2.033, 6.745, 1.804], [9.409, 13.535, 2.278], [12.155, 11.874, 0.081], [12.886, 7.504, 13.508], [13.194, 0.262, 6.663], [6.634, 0.995, 11.39], [4.2, 10.733, 4.317], [9.347, 9.377, 3.622], [10.299, 3.386, 7.286], [8.074, 4.761, 10.154], [4.42, 11.713, 11.954], [8.453, 3.829, 2.272], [1.036, 0.07, 13.511], [12.378, 10.953, 8.32], [12.878, 3.008, 4.377]], "Te": [[8.283, 8.473, 11.229], [2.084, 1.716, 9.259], [0.27, 7.289, 3.606], [3.585, 4.434, 4.402], [3.484, 8.0, 12.591], [7.054, 12.523, 4.652], [9.962, 5.949, 1.864], [10.027, 6.227, 10.964], [3.122, 1.474, 13.41], [8.75, 7.606, 7.284], [2.021, 0.476, 3.401], [4.612, 6.301, 9.898], [11.292, 0.376, 0.76], [0.41, 7.488, 10.211], [5.962, 9.838, 8.386], [12.071, 8.409, 1.947], [11.334, 7.456, 8.363], [7.15, 13.564, 13.569], [3.832, 10.615, 1.67], [7.442, 3.343, 0.009], [2.152, 5.809, 8.858], [4.328, 2.946, 8.15], [0.878, 2.936, 2.635], [6.063, 4.702, 5.647], [5.352, 0.686, 6.705], [6.455, 9.971, 1.025], [3.863, 11.283, 7.306], [6.897, 2.185, 4.904], [4.368, 0.728, 2.036], [10.703, 11.08, 11.996]]}}, "run_times": ["a learned potential's quench at 0.5 K/ps in LAMMPS, 4 melts to a run, 4 runs (399 to 401 atoms): 5,835 to 5,928 s each on 4 vCPUs (AMD EPYC).", "a learned potential's quench of 6 small cells in LAMMPS (81 atoms): 198 s on 4 vCPUs (AMD EPYC).", "r²SCAN-D3 relaxation, 6 runs (81 to 82 atoms): 223 to 468 s each on 16 vCPUs (AMD EPYC).", "r²SCAN-D3 single point, 6 runs (81 to 82 atoms): 11 to 18 s each on 16 vCPUs (AMD EPYC, Intel Xeon).", "HSE06 single point, 6 runs (81 to 82 atoms): 31 to 87 s each on 16 vCPUs (AMD EPYC, Intel Xeon)."]}